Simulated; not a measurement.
{"series": "The wires of Ni (fcc) along [110]", "what_changes": "the diameter, and with it the cross-section's shape and any surplus element", "about": "These values are gathered from the members' own records, and the series may have further members that aren't given here. A pair of members is compared in the methods that have both. The methods disagree on it if two put it in opposite orders, each by more than any stated margin, and it's otherwise too close to tell if one is within that margin. Signs are counted likewise. A percentage is null where the mean size is within the margin. Agreement between methods doesn't show that they're right.", "quantities": [{"quantity": "the ballistic conductance per area along [110], in 1/(fΩ m²)", "methods_and_checks": ["Plane-wave DFT in VASP, for perfect, free-standing cuts through the crystal, relaxed in PBEsol in their shortest repeat, and scaled to each other method's lattice. Sizes are nominal. The ballistic conductance counts the open channels at 300 K, and isn't a resistivity. It hasn't been checked against measurements."], "members": [{"member": "0.46 nm, of Ni4", "PBEsol": 2.39, "r²SCAN": 1.14, "RPBE": 1.73}, {"member": "0.61 nm, of Ni7", "PBEsol": 2.2, "r²SCAN": 1.71, "RPBE": 1.96}, {"member": "0.87 nm, of Ni14", "PBEsol": 1.66, "r²SCAN": 1.68, "RPBE": 1.59}, {"member": "0.99 nm, of Ni18", "PBEsol": 1.57, "r²SCAN": 1.46, "RPBE": 1.42}], "agreement": {"margin": 0.06, "all methods": {"on_each_member's_sign": {"agree": 4, "disagree": 0}, "on_each_pair's_order": {"agree": 2, "disagree": 3, "too_close_to_tell": 1}}, "r²SCAN against PBEsol": {"on_each_member's_sign": {"agree": 4, "disagree": 0}, "on_each_pair's_order": {"agree": 2, "disagree": 3, "too_close_to_tell": 1}, "mean_difference": -0.458, "mean_absolute_difference_as_percent_of_the_mean_size": 23.9, "mean_absolute_difference_in_changes_between_members_as_percent_of_their_mean_size": 139.7}, "RPBE against PBEsol": {"on_each_member's_sign": {"agree": 4, "disagree": 0}, "on_each_pair's_order": {"agree": 5, "disagree": 1}, "mean_difference": -0.28, "mean_absolute_difference_as_percent_of_the_mean_size": 14.3, "mean_absolute_difference_in_changes_between_members_as_percent_of_their_mean_size": 62.0}}}, {"quantity": "the excess energy over the bulk and any surplus element, for the nominal surface, in J/m²", "methods_and_checks": ["Plane-wave DFT in VASP, for perfect, free-standing cuts through the crystal, relaxed in PBEsol in their shortest repeat, and scaled to each other method's lattice. Sizes are nominal. The ballistic conductance counts the open channels at 300 K, and isn't a resistivity. It hasn't been checked against measurements."], "members": [{"member": "0.46 nm, of Ni4", "PBEsol": 2.74, "r²SCAN": 2.45, "RPBE": 1.98}, {"member": "0.61 nm, of Ni7", "PBEsol": 2.82, "r²SCAN": 2.61, "RPBE": 2.07}, {"member": "0.87 nm, of Ni14", "PBEsol": 2.66, "r²SCAN": 2.48, "RPBE": 1.96}, {"member": "0.99 nm, of Ni18", "PBEsol": 2.66, "r²SCAN": 2.46, "RPBE": 1.95}], "agreement": {"margin": 0.03, "all methods": {"on_each_member's_sign": {"agree": 4, "disagree": 0}, "on_each_pair's_order": {"agree": 3, "disagree": 0, "too_close_to_tell": 3}}, "r²SCAN against PBEsol": {"on_each_member's_sign": {"agree": 4, "disagree": 0}, "on_each_pair's_order": {"agree": 3, "disagree": 0, "too_close_to_tell": 3}, "mean_difference": -0.22, "mean_absolute_difference_as_percent_of_the_mean_size": 8.1, "mean_absolute_difference_in_changes_between_members_as_percent_of_their_mean_size": 60.7}, "RPBE against PBEsol": {"on_each_member's_sign": {"agree": 4, "disagree": 0}, "on_each_pair's_order": {"agree": 3, "disagree": 0, "too_close_to_tell": 3}, "mean_difference": -0.73, "mean_absolute_difference_as_percent_of_the_mean_size": 26.8, "mean_absolute_difference_in_changes_between_members_as_percent_of_their_mean_size": 39.3}}}]}